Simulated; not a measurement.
{"formula": "Hf3V4Fe2", "space_group": "P-1", "property": "orbital make-up of the electronic states", "method": {"name": "r²SCAN, with Löwdin's projections of the states", "program": "our DFT code", "known_error": "In our tests on 61 crystals, our DFT code and VASP agreed within 0.05 eV on a centre and 1 point on a share nine times in ten, but another choice of orbitals often changes a share by 10 to 60% of itself, and typically moves a centre by 0.1 eV, or by 0.3 for an early metal's d and 0.7 for a metal's p."}, "notes": ["Our DFT code projects the states on free atoms' orbitals, made orthogonal by Löwdin's method, and our own script averages over energy, so counts and shares are approximate.", "A shell's centre is the mean energy of the middle 80% of its filled states, over all its element's atoms, and its marks are the means around their 10% and 90% points. Its count includes its share of the bonds, so a formally empty shell has one too.", "Energies are from the Fermi level, and states are counted down to −12 eV, or −17 for Hf 5d and V 3d. A shell may have gaps between its marks, so its centre is a mean and needn't be a level. Weight in a distant band can pull a mark far out, and the centre too.", "Densities of states are of both spins, and are converged to about 5%, except beside narrow peaks and in dips. Those at the Fermi level are averaged over about 0.1 eV, so beside a steep edge they take in its tail.", "The rest of the states lies in shells that aren't named, such as most elements' outer s, or in no orbital, as between the atoms. Most metals' empty p shells aren't projected on, so their neighbours' counts and shares take in part of that weight.", "These states are calculated without spin–orbit coupling, which would split Hf 5d.", "The remaining notes are on the crystal's structure and ground state.", "r²SCAN can give a metal moments that are too large, or that the real one lacks, and can choose the wrong order."], "values": {"filled_shells": {"Hf 5d": {"electrons_per_atom": 3.2, "centre_eV": -1.65, "lower_mark_eV": -3.7, "upper_mark_eV": -0.4}, "V 3d": {"electrons_per_atom": 3.9, "centre_eV": -1.43, "lower_mark_eV": -3.3, "upper_mark_eV": -0.4}, "Fe 3d": {"electrons_per_atom": 6.8, "centre_eV": -2.25, "lower_mark_eV": -3.6, "upper_mark_eV": -0.9}}, "states_at_the_fermi_level_per_eV_per_atom": 0.68, "mean_states_per_eV_per_atom_in_ranges_from_the_fermi_level": {"−1.5 to 0 eV": 1.54, "−0.3 to 0 eV": 0.84, "0 to 0.3 eV": 0.64, "0 to 1.5 eV": 1.07}, "shares_at_the_fermi_level_percent": {"V 3d": 50, "Hf 5d": 24, "Fe 3d": 13, "the rest": 14}, "states_at_the_fermi_level_per_eV_per_atom_of_its_element": {"Hf 5d": 0.48, "V 3d": 0.76, "Fe 3d": 0.38}}, "structure": {"cell": {"a": 5.041, "b": 5.058, "c": 12.55, "alpha": 89.21, "beta": 88.73, "gamma": 60.85}, "sites": [["Hf", "2i", 0.0019, 0.4966, 0.1229], ["Hf", "2i", 0.3325, 0.8337, 0.5423], ["Hf", "2i", 0.3344, 0.8366, 0.7934], ["V", "1a", 0, 0, 0], ["V", "1g", 0, 0.5, 0.5], ["V", "2i", 0.1686, 0.1648, 0.3323], ["V", "2i", 0.3325, 0.3353, 0.6673], ["V", "2i", 0.3338, 0.828, 0.1657], ["Fe", "1d", 0.5, 0, 0], ["Fe", "1e", 0.5, 0.5, 0], ["Fe", "2i", 0.167, 0.6647, 0.3322]], "relaxed_in": "r²SCAN", "starting_structure": "a guess, made by putting other elements into another crystal's structure, and relaxing or resizing it with learned potentials"}, "ground_state": {"method": "r²SCAN", "program": "our DFT code", "energy_above_hull_meV_per_atom": 0, "magnetic_order": "ferrimagnetic", "kind_of_order_is_decided_in_this_method": false}, "notes_on_the_results": {"notes": ["Within 1.5 eV of the Fermi level the density of states, per eV and atom and averaged over about 0.1 eV, is highest (1.88) at −0.95 eV. It stays above half of that from −1.83 to −0.23 eV, which reaches beyond those 1.5 eV. Within 1.5 eV of the Fermi level it is lowest (0.62) at +0.25 eV."]}, "run_times": {"this_property": ["Our DFT code, r²SCAN single point with density of states (18 atoms, 192 k-points, 1,350-point k-mesh for the density of states, spin-polarised): 23 min on 16 vCPUs (Intel Xeon)."]}}